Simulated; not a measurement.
{"formula": "KRaAsS4", "space_group": "P2_1/m", "property": "orbital make-up of the electronic states", "method": {"name": "r²SCAN+rVV10, with Löwdin's projections of the states", "program": "our DFT code", "known_error": "In our tests on 61 crystals, our DFT code and VASP agreed within 0.05 eV on a centre and 1 point on a share nine times in ten, but another choice of orbitals often changes a share by 10 to 60% of itself, and typically moves a centre by 0.1 eV, or by 0.3 for an early metal's d and 0.7 for a metal's p."}, "notes": ["Our DFT code projects the states on free atoms' orbitals, made orthogonal by Löwdin's method, and our own script averages over energy, so counts and shares are approximate.", "A shell's centre is the mean energy of the middle 80% of its filled states, over all its element's atoms, and its marks are the means around their 10% and 90% points. Its count includes its share of the bonds, so a formally empty shell has one too.", "Energies are from the valence-band top, and states are counted down to −17 eV. A shell may have gaps between its marks, so its centre is a mean and needn't be a level. Weight in a distant band can pull a mark far out, and the centre too.", "The shares of the highest filled and the lowest empty state are means over any states that are degenerate with them. Those within 0.3 eV can differ, since a flatter band nearby can outweigh that state.", "The rest of the states lies in shells that aren't named, such as most elements' outer s, or in no orbital, as between the atoms. Most metals' empty p shells aren't projected on, so their neighbours' counts and shares take in part of that weight.", "The empty d shell of Ra is projected on for the shares, and not for the counts.", "The d shell of Ra is wide enough to take in part of the neighbours' states, so its weight in the filled states can be too high.", "The values leave out spin–orbit coupling.", "The remaining notes are on the crystal's structure and ground state.", "Nearly all the compounds of Ra from which the hull is built are copies of like elements' compounds, so a missing competing phase is likelier than usual.", "The gap in r²SCAN+rVV10 is typically 20 to 30% too narrow, by our tests."], "values": {"filled_shells": {"K 3p": {"electrons_per_atom": 6.0, "centre_eV": -12.89, "lower_mark_eV": -13.0, "upper_mark_eV": -12.6}, "As 4s": {"electrons_per_atom": 1.4, "centre_eV": -12.81, "lower_mark_eV": -15.2, "upper_mark_eV": -7.8}, "As 4p": {"electrons_per_atom": 2.8, "centre_eV": null, "lower_mark_eV": null, "upper_mark_eV": -3.9}, "S 3p": {"electrons_per_atom": 4.8, "centre_eV": -1.64, "lower_mark_eV": -4.8, "upper_mark_eV": -0.4}}, "shares_within_0.3_eV_of_the_valence_band_top_percent": {"S 3p": 95, "Ra 6d": 2, "the rest": 2}, "shares_within_0.3_eV_of_the_conduction_band_bottom_percent": {"S 3p": 53, "As 4s": 27, "Ra 6d": 6, "As 4p": 1, "the rest": 12}, "shares_of_the_highest_filled_state_percent": {"S 3p": 97, "the rest": 2}, "shares_of_the_lowest_empty_state_percent": {"S 3p": 52, "As 4s": 29, "Ra 6d": 8, "the rest": 11}}, "structure": {"cell": {"a": 6.879, "b": 6.834, "c": 9.14, "beta": 106.5}, "sites": [["K", "2e", 0.214, 0.25, 0.4339], ["Ra", "2e", 0.2779, 0.25, 0.9606], ["As", "2e", 0.6878, 0.25, 0.7763], ["S", "2e", 0.8277, 0.25, 0.0259], ["S", "2e", 0.9077, 0.25, 0.6494], ["S", "4f", 0.494, 0.5042, 0.7263]], "relaxed_in": "r²SCAN+rVV10", "starting_structure": "a guess, made by putting other elements into another crystal's structure, with its cell estimated from like compounds, by learned potentials and a fit to DFT's volumes"}, "ground_state": {"method": "r²SCAN+rVV10", "program": "our DFT code", "energy_above_hull_meV_per_atom": 2, "magnetic_order": "none"}, "notes_on_the_results": {"notes": ["Part of As 4p lies far down, among the s bands, which pull its lower mark down to −12.2 eV, and can pull its centre too, which comes out at −6.64 eV, so neither is given as a value.", "The highest energy at which K 3p holds most of the states is −12.79 eV, and the next band begins 0.40 eV above that."]}, "run_times": {"this_property": ["Our DFT code, r²SCAN+rVV10 single point with density of states, 2 runs (14 atoms, 48 k-points, 504-point k-mesh for the density of states): 36 to 48 s each on 16 vCPUs.", "Of these, the runs added for the analysis of the shells (methods run: r²SCAN+rVV10) used 13 vCPU-minutes.", "Of these, the runs added for the analysis of the band edges (methods run: r²SCAN+rVV10) used 9.6 vCPU-minutes.", "A calculation may also rest on runs that weren't added for it."]}}